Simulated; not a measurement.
{"reaction": "Sn(C2H5)(CH3)3 + Zn(C2H5)2 → Sn(C2H5)2(CH3)2 + Zn(C2H5)(CH3)", "what": "Exchange of ligands in the gas: CH3 on Sn changes places with C2H5 on the Zn of Zn(C2H5)2.", "about": "One reaction of two uncharged molecules in the gas. The first is a precursor for atomic layer or chemical vapour deposition, a fragment of one or the product of its earlier exchanges, and the other a co-reactant, etchant, by-product or radical that it may meet. Such reactions run where doses overlap, and are only analogues of those on a surface. The reaction was listed by rule, so the same pair may react faster in another way, and its molecules may never have been made. Each is taken as a monomer, though some, such as BH3 and many of Al's, dimerise. Formulas show which atoms are joined, and no multiple bonds.", "method": {"program": "PySCF 2.15.1, in Gaussian basis sets with density fitting. Elements beyond Kr have scalar-relativistic core potentials, and lighter ones no relativity.", "search": "The learned potential OrbMol-v2 searched each molecule's shapes, conformers and spins. It sought the path from random guesses with the bonds half made, and by drawing the free molecules together, and followed each saddle down on both sides. Isomers of one complex are taken to interconvert freely.", "structures": "The lowest few forms of each molecule and the lowest path's saddles were relaxed in ωB97X-D3(BJ), in def2-TZVP with def2-SVP on C and H. So were that path's intermediates, and the reactants' complex and the deepest one where the potential binds them by over 34 kJ/mol, in one whole spin. That functional also gave the harmonic vibrations (by finite differences), the dipoles, the Mayer bond orders and the Hirshfeld charges, whose free atoms are spherical, spin-restricted Hartree–Fock ones.", "energies": "Single points on those structures in def2-TZVPD, with no counterpoise correction. ωB97M-V is the main method, and each molecule has the spin that is lowest in it. Open shells are unrestricted, and so is a singlet saddle, pair's complex or molecule with a partly filled d shell, where ωB97X-D3(BJ) finds that lower. Those states were tested for stability only in that functional, from which the others start. The d⁰ molecules of Cr, Ru and Os were tested too, unless a doubt says otherwise, but are taken as open shells only where all four functionals prefer that by 8 kJ/mol or more, since exact exchange favours it. Other singlet molecules are restricted and untested. r²SCAN has no exact exchange, and usually puts barriers too low. Spin–orbit coupling is left out, but for the levels of free O, OH and halogen atoms, which are from separate first-order PBE0 runs in our DFT code.", "CCSD(T)": "On restricted Hartree–Fock orbitals with a frozen core, in def2-TZVPP, plus MP2's change on going to def2-QZVPP. It isn't extrapolated to a complete basis. Transition metals' outer s and p shells, and the d shells of Ga to Br and In to I, are correlated in these valence bases with no counterpoise correction, which overbinds their saddles and complexes (by up to 26 kJ/mol, or 39%, in a few tests in MP2).", "thermal_terms": "Ideal gases at 1 bar, of rigid rotors with unscaled harmonic vibrations, each in one conformer. The entropy of modes under about 100 cm⁻¹ is damped by Grimme's formula. All the methods share these terms.", "rates": "Transition-state theory from the free reactants over each saddle, with Eckart's tunnelling. That is in series with their meeting, as hard spheres 5 Å across, and with the products' parting, by detailed balance with such a meeting (or for a single product, with its falling apart at kT/h). They're forward rates, in the limit of high pressure, with any complex in a steady state. An error of 10 kJ/mol changes one eightfold at 300 °C. The shared entropies' error can be tenfold too, and isn't in the spread."}, "known_errors": ["Against measurements on small molecules, ωB97M-V missed three of our five marks. Its reaction enthalpies are off by 7 kJ/mol on average (8%) in 27 cases with no transition metal, which passed, and by 20 (24%) in 14 with one, which missed. Its 16 rates of abstraction are off threefold on average, which passed. Its 12 other rates are off twentyfold, and their changes between like cases by 106%, which missed. The worst are its only two of transition metals: Ti(NMe2)4 with NH3 is ten million times too slow, for no known reason, and Fe(CO)4 with H2, which changes spin, 20,000 times too fast. Its 20 activation energies are off by 7 kJ/mol (42%), which missed. In that order CCSD(T), which lacks that Ti case, is off by 6%, 16%, elevenfold, eightfold and 21%. Four more cases have no calculated rate. Nearly all the rates are of silanes and germanes, and none is of Mo, W, Ru, Rh or Ir, nor of an exchange between centres, a silylation, an addition to an oxo or a transfer of O.", "In 47 random cases with a rate, most of them small, a separate search from other random starts gave one over ten times higher in 1 (2%), by 300,000 times, and over ten times lower in 2.", "DFT refines only the potential's lowest saddle for a stage, unless that fails. "], "molecules": {"Sn(C2H5)(CH3)3": {"spin": "singlet", "reacting_bonds": ["Sn–C 2.14 Å, order 1.03"], "charges_e": ["Sn +0.51"], "dipole_D": 0.09, "symmetry_number": 1}, "Zn(C2H5)2": {"spin": "singlet", "reacting_bonds": ["Zn–C 1.96 Å, order 0.97"], "charges_e": ["Zn +0.48"], "dipole_D": 0.13, "symmetry_number": 2}, "Sn(C2H5)2(CH3)2": {"spin": "singlet", "reacting_bonds": ["Sn–C 2.14 Å, order 0.97"], "charges_e": ["Sn +0.50"], "dipole_D": 0.01, "symmetry_number": 2}, "Zn(C2H5)(CH3)": {"spin": "singlet", "reacting_bonds": ["Zn–C 1.94 Å, order 1.01"], "charges_e": ["Zn +0.48"], "dipole_D": 0.09, "symmetry_number": 1}}, "reaction_enthalpy_at_298_K_kJ_mol": {"ωB97M-V": -9.4, "PW6B95-D3(BJ)": -8.5, "PBE0-D3(BJ)": -8.4, "r²SCAN-D4": -7.8, "CCSD(T)": -8.6, "range": "1.6 kJ/mol, 19% of their mean size", "signs": "agree"}, "of_which_zero_point_kJ_mol": -0.2, "reaction_entropy_at_298_K_J_mol_K": -3.9, "ωB97M-V_reaction_free_energy_at_1_bar_kJ_mol": {"100 °C": -7.9, "200 °C": -7.3, "300 °C": -6.8, "400 °C": -6.2}, "paths": [{"whole_spin": "singlet", "tries": 208, "path": "The lowest found. A lower one may exist.", "stages": [{"imaginary_mode_cm-1": "179i", "enthalpy_over_the_free_reactants_at_298_K_kJ_mol": {"ωB97M-V": 126.7, "PW6B95-D3(BJ)": 121.4, "PBE0-D3(BJ)": 122.6, "r²SCAN-D4": 110.6, "range": "16.1 kJ/mol, 13% of their mean size", "signs": "agree"}, "of_which_zero_point_kJ_mol": 3.3, "entropy_at_298_K_J_mol_K": -212.0, "parting": ["Sn–C 2.57 Å, order 0.38", "Zn–C 2.12 Å, order 0.59"], "forming": ["Sn–C 2.61 Å, order 0.35", "Zn–C 2.11 Å, order 0.67"], "other_bonds_between_the_two": ["Sn–Zn 2.64 Å, order 0.23"], "charge_on_the_first_reactants_atoms_e": 0.0, "structure_Å": "Sn 0.00 0.00 0.00; C -1.36 0.86 -1.43; H -2.29 1.18 -0.93; H -1.64 0.04 -2.12; C -0.71 2.01 -2.20; H 0.19 1.68 -2.73; H -1.39 2.45 -2.95; H -0.41 2.83 -1.53; C -0.79 2.02 1.38; H -1.55 1.26 1.61; H -1.25 2.77 0.73; H -0.57 2.50 2.35; C 1.55 -0.63 -1.35; H 2.16 -1.43 -0.90; H 1.11 -0.98 -2.29; H 2.22 0.22 -1.57; C -0.92 -1.53 1.16; H -0.45 -2.50 0.94; H -0.80 -1.31 2.23; H -1.99 -1.59 0.92; Zn 1.30 1.99 1.14; C 2.54 3.48 0.79; H 3.24 3.59 1.64; H 2.00 4.44 0.73; C 3.34 3.26 -0.51; H 3.92 2.32 -0.48; H 2.68 3.20 -1.39; H 4.06 4.07 -0.71; C 1.99 0.06 1.69; H 3.04 0.19 1.38; H 1.78 -1.01 1.49; C 1.80 0.33 3.19; H 2.04 1.37 3.47; H 2.43 -0.32 3.82; H 0.75 0.16 3.50"}]}], "rates": {"°C": [100, 200, 300, 400], "log10_rate_constant_cm3_per_molecule_and_s": {"ωB97M-V": [-35.2, -31.2, -28.6, -26.7], "PW6B95-D3(BJ)": [-34.5, -30.6, -28.1, -26.3], "PBE0-D3(BJ)": [-34.6, -30.8, -28.2, -26.4], "r²SCAN-D4": [-33.0, -29.5, -27.1, -25.5], "range": [2.2, 1.7, 1.5, 1.2]}, "ωB97M-V_log10_chance_per_collision": [-25.6, -21.7, -19.1, -17.2], "ωB97M-V_limited_at_300_°C_by": "a saddle", "ωB97M-V_tunnelling_factor_at_the_highest_saddle": [1.0, 1.0, 1.0, 1.0]}, "run_times": ["search over shapes, conformers and spins, with the learned potential OrbMol-v2, 4 runs (12 to 23 atoms): 16 to 75 s each on 4 vCPUs (AMD EPYC, Intel Xeon).", "ωB97X-D3(BJ) relaxations and vibrations, and single points in four functionals, in PySCF, 3 runs (15 to 23 atoms): 303 to 907 s each on 8 vCPUs (AMD EPYC, Intel Xeon).", "ωB97X-D3(BJ) relaxations and vibrations, and single points in four functionals, in PySCF (12 atoms): 303 s on 4 vCPUs (Intel Xeon).", "search for a reaction's path, with the learned potential OrbMol-v2, 2 runs (35 atoms): 1,907 to 2,128 s each on 16 vCPUs (AMD EPYC).", "ωB97X-D3(BJ) saddle search and vibrations, and single points in four functionals, in PySCF (35 atoms): 3,824 s on 16 vCPUs (AMD EPYC).", "CCSD(T) in a triple-zeta basis, and MP2 in that and a quadruple-zeta one, in PySCF, 2 runs (20 to 23 atoms): 2,423 to 7,440 s each on 32 vCPUs (AMD EPYC).", "CCSD(T) in a triple-zeta basis, and MP2 in that and a quadruple-zeta one, in PySCF (15 atoms): 1,568 s on 16 vCPUs (AMD EPYC).", "CCSD(T) in a triple-zeta basis, and MP2 in that and a quadruple-zeta one, in PySCF (12 atoms): 575 s on 8 vCPUs (AMD EPYC)."]}